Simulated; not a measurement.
{"property": "nucleation of a metal on a surface: a small cluster, flat against heaped", "metal": "Zn", "atoms": 3, "substrate": "θ-TaN(0001), with a full layer of NH in the places of the next N", "series": ["Zn clusters on θ-TaN(0001), with a full layer of NH in the places of the next N, by the number of atoms", "Clusters of 3 atoms on θ-TaN(0001), with a full layer of NH in the places of the next N, by the metal", "Clusters of 3 Zn atoms, by the substrate"], "slab": "The slab was cut from the bulk crystal, with 7 atomic layers, and Ta outermost on both sides before its top was covered. The lowest 3 are held at the bulk's places. Its cell has 108 atoms. θ-TaN has the structure of WC, and isn't the usual hexagonal phase, ε. Barrier films are mostly cubic or amorphous. The full, ordered layer is an idealised ending.", "method": "Plane-wave PAW DFT, with a dipole correction, a 3×3 k-mesh and 0.15 eV of Gaussian smearing, from which the energies are extrapolated to none. PBEsol (cutoff 510 eV) chose the structures. r²SCAN+rVV10 (510 eV) and RPBE (510 eV) relaxed those again wherever they give a value, with no wider search. All are on r²SCAN+rVV10's lattice. In the DFT code each final energy had a search for lower electronic states with collinear spins, which doesn't try every magnetic order. There is no spin–orbit, zero-point or thermal term, and no vibrations were calculated. The free atom is in each method's lowest state, which needn't be the real atom's.", "search": "The learned potentials PET-MAD-S v1.6.0 and PET-OMat-S v1.0.0 (with D3) and a third one relaxed 390 random, grown and altered starts, and any that split or came within 4.3 Å of its periodic image was dropped. PBEsol at 450 eV on a 2×2 k-mesh shifted off Γ began to relax 12 of their low structures, and went on with 6, of which 3 had the full settings. A potential also chose some of the relaxations' steps, but every structure here ends on DFT's own forces (at most 0.06 eV/Å, or 0.08 in the other relaxed methods).", "definitions": "A cluster is heaped if an atom sits on top of others, or stands over 1.2 Å above one and clearly further from the slab, so an upright one counts. Any other is called flat, and can be tilted, puckered or even three-dimensional. Either may be a saddle. One under which a bond of the slab has parted counts apart, as reacted. Reactions, alloying and defects weren't searched for. But for their difference, the energies are of the lower of flat and heaped, and a positive binding is a gain.", "known_errors": "This method missed our own marks against measurements. In r²SCAN+rVV10, dimers' binding on metals had a median error of 47% (0.09 eV; always guessing the measured median gives 34%), too strong in 6 of 14, with the right sign in 10 of 11 changes over 0.1 eV. Lone atoms' binding, nearly all on metals, had a median error of 26% (0.53 eV; always guessing the measured median gives 15%), too strong in 21 of 26, with the right sign in 48 of 62 changes over 0.1 eV. Whether the flat cluster of six is the lower gave the observed wetting in 50 of 59 pairs, and wrongly said 'wets' in 9 and 'does not wet' in 0, while guessing that metals alone are wetted gets 50. No nitride, silica or passivated face was among these. A search of twice the effort from another seed, on 25 random pairs of this sort, ended over 0.1 eV lower for 8 of 129 structures and as much higher for 1 (by at most 1.2 eV, or 11% of that one's binding against free atoms). It found 6 forms that the first hadn't, and missed 3. With a denser mesh (and a metal one layer thicker) or a wider sheet, the binding per atom of 12 clusters of four against free atoms moved by at most 0.09 eV (2%). Heaped less flat moved by at most 0.11 eV (10% of its mean size), but for one case whose new search missed the lowest heap, by 2.0 eV.", "doubts": ["Some of these results are doubtful; see the notes after them."], "energies_eV": {"heaped less flat, for the whole cluster (positive if flat is lower)": {"PBEsol": 0.2}, "binding per atom, against lone adatoms": {"PBEsol": 0.22, "r²SCAN+rVV10": 0.21, "RPBE": 0.04}, "binding of the last atom, against a lone adatom": {"PBEsol": 0.49, "r²SCAN+rVV10": 0.48}, "energy per atom over the bulk metal": {"PBEsol": 1.24, "r²SCAN+rVV10": 1.28, "RPBE": 0.7}, "binding per atom, against free atoms": {"PBEsol": 0.34, "r²SCAN+rVV10": 0.41, "RPBE": 0.04}}, "agreement_on_the_sign": {"binding per atom, against lone adatoms": "too close to tell, as a value is within 0.04 eV of zero"}, "changes_of_form": ["In r²SCAN+rVV10 the heaped cluster became flat.", "In RPBE the heaped cluster became flat."], "structures_in_PBEsol": {"surface_cell_ang": [[10.15, 0.0], [-5.07, 8.79]], "flat": {"shape": "planar", "raised_atoms": 0, "distances_between_neighbours_ang": [2.67, 2.68, 2.68], "each_atom's_nearest_in_the_slab_ang": ["H 2.51, H 2.51, H 2.64", "H 2.51, H 2.51, H 2.64", "H 2.51, H 2.51, H 2.64"], "heights_over_the_clean_slab's_highest_atom_but_H_ang": [2.91, 2.91, 2.91], "largest_move_of_a_slab_atom_but_H_ang": 0.01, "bader_charge_e": 0.05, "atoms'_Hirshfeld_moments_muB": [0.0, 0.0, 0.0], "moment_of_the_cell_muB": 0.0, "work_function_eV": 3.54, "binding_within_the_cluster_lifted_off_and_frozen_eV": 0.57, "binding_of_that_frozen_cluster_to_the_slab_eV": 0.46, "distance_to_its_periodic_image_ang": 7.9, "atoms_from_its_middle_ang": ["Zn 0.77 -1.34 0.00", "Zn -1.54 0.00 0.00", "Zn 0.77 1.34 0.00"], "nearest_slab_atoms_ang": ["H -0.88 -1.52 -1.88", "H 1.76 0.00 -1.88", "H -0.88 1.52 -1.88", "H 1.70 -2.94 -1.88", "H -3.39 0.00 -1.88", "H 1.70 2.94 -1.88", "N 1.70 0.00 -2.91", "N -0.85 1.47 -2.91", "N -0.85 -1.47 -2.91"]}, "heaped": {"shape": "planar", "raised_atoms": 1, "distances_between_neighbours_ang": [2.7, 2.74, 2.74], "each_atom's_nearest_in_the_slab_ang": ["H 4.11", "H 2.56, H 2.64, H 2.68", "H 2.56, H 2.65, H 2.68"], "heights_over_the_clean_slab's_highest_atom_but_H_ang": [5.11, 3.03, 3.03], "largest_move_of_a_slab_atom_but_H_ang": 0.01, "bader_charge_e": 0.02, "atoms'_Hirshfeld_moments_muB": [0.0, 0.0, 0.0], "moment_of_the_cell_muB": 0.0, "work_function_eV": 3.41, "binding_within_the_cluster_lifted_off_and_frozen_eV": 0.57, "binding_of_that_frozen_cluster_to_the_slab_eV": 0.26, "distance_to_its_periodic_image_ang": 7.9, "atoms_from_its_middle_ang": ["Zn -0.39 -0.67 1.39", "Zn -0.98 1.01 -0.69", "Zn 1.36 -0.34 -0.69"], "nearest_slab_atoms_ang": ["H -0.22 -0.38 -2.70", "H -0.22 2.55 -2.70", "H 2.32 1.09 -2.70", "H 2.32 -1.83 -2.70", "H -2.74 1.09 -2.70"]}}, "lone_adatom": {"binding_against_the_free_atom_eV": {"PBEsol": 0.13, "r²SCAN+rVV10": 0.2, "RPBE": 0.0}, "in_PBEsol": {"each_atom's_nearest_in_the_slab_ang": ["H 2.53, H 2.56, H 2.56"], "heights_over_the_clean_slab's_highest_atom_but_H_ang": [2.91], "largest_move_of_a_slab_atom_but_H_ang": 0.01, "bader_charge_e": 0.02, "atoms'_Hirshfeld_moments_muB": [0.0], "moment_of_the_cell_muB": 0.0, "work_function_eV": 3.15}}, "free_atom's_unpaired_electrons": {"PBEsol": 0.0, "r²SCAN+rVV10": 0.0, "RPBE": 0.0}, "bulk_metal_cohesive_energy_eV": {"PBEsol": 1.58, "r²SCAN+rVV10": 1.69, "RPBE": 0.74}, "clean_slab_in_PBEsol": {"work_function_eV": 2.85}, "other_runs": "Those of the lone adatom, the clean slab and the other references are in this pair's record of two atoms, and each smaller cluster's in its own.", "notes_on_the_results": {"doubts": ["The lone adatom is only metastable. A separate search found one that stretches or opens a bond of the surface, and is more strongly bound by 0.60 eV in r²SCAN+rVV10 (75% of its binding).", "The program questioned the state or energy of the flat cluster of 2 in r²SCAN+rVV10 (lower_energy_magnetic_state, unconfirmed_state), the flat cluster in r²SCAN+rVV10 (lower_energy_magnetic_state), the heaped cluster in r²SCAN+rVV10 (lower_energy_magnetic_state) and the clean slab in r²SCAN+rVV10 (lower_energy_magnetic_state).", "The clean slab is magnetic in r²SCAN+rVV10, which may be an artefact, and the energies there include whatever of that magnetism the metal quenches."]}, "run_times": ["relaxations with a learned potential, and not DFT, 4 runs (111 atoms): 1 to 30 s each on one shared H100.", "search for a cluster's structures on the learned potential PET-MAD-S v1.6.0 (111 atoms): 369 s on 8 vCPUs (Intel Xeon).", "search for a cluster's structures on the learned potential PET-OMat-S v1.0.0 (111 atoms): 478 s on 8 vCPUs (AMD EPYC).", "PBEsol points of a first look at a cluster, in the DFT code (111 atoms): 11 s on one H100.", "PBEsol points of a first look at a cluster (first steps chosen on PET-MAD-S v1.6.0, corrected to them), in the DFT code, 7 runs (111 atoms): 19 to 32 s each on one H100.", "PBEsol points of a first look at a cluster (first steps chosen on PET-OMat-S v1.0.0, corrected to them), in the DFT code, 4 runs (111 atoms): 18 s each on one H100.", "PBEsol points that relax a cluster (first steps chosen on PET-OMat-S v1.0.0, corrected to them), in the DFT code, 2 runs (111 atoms): 18 to 28 s each on one H100.", "PBEsol points that relax a cluster (first steps chosen on PET-MAD-S v1.6.0, corrected to them), in the DFT code, 3 runs (111 atoms): 18 to 21 s each on one H100.", "PBEsol points that relax a cluster, with the search for lower states (first steps chosen on PET-MAD-S v1.6.0, corrected to them), in the DFT code, 3 runs (111 atoms): 40 to 60 s each on one H100.", "r²SCAN+rVV10 points that relax a cluster, with the search for lower states (first steps chosen on PET-MAD-S v1.6.0, corrected to them), in the DFT code, 2 runs (111 atoms): 105 to 134 s each on one H100.", "RPBE points that relax a cluster, with the search for lower states (first steps chosen on PET-MAD-S v1.6.0, corrected to them), in the DFT code, 2 runs (111 atoms): 80 to 114 s each on one H100.", "PBEsol single points of a cluster lifted off its slab, with the search for lower states, in the DFT code, 2 runs (3 atoms): 8 to 11 s each on one H100."]}